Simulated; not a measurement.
{"series": "Adsorption of CHF3 on wurtzite ZnO(10-10)", "what_changes": "how the surface is ended", "about": "These values are gathered from the members' own records, and the series may have further members that aren't given here. A pair of members is compared in the methods that have both. The methods disagree on it if two put it in opposite orders, each by more than any stated margin, and it's otherwise too close to tell if one is within that margin. Signs are counted likewise. A percentage is null where the mean size is within the margin. Agreement between methods doesn't show that they're right.", "quantities": [{"quantity": "adsorption energy, in eV", "methods_and_checks": ["Plane-wave PAW DFT, with one adsorbate in a periodic slab's cell. A learned potential proposed the poses, r²SCAN+rVV10 relaxed the best, and the other functionals took its lowest structure, which they relaxed again on metals and left as it was elsewhere, so another form may be lower in them. Each value is for the lowest structure found in which the adsorbate stays whole, counted from the clean slab and the free adsorbate, and is negative for binding. A member that reacted in every start, or in effect in its lowest structure, is missing. Reactions weren't searched for and no barrier was calculated, so a member with no remark on a lower product may be only metastable too. Members can also differ in their cell, as each one's coverage shows, and unlike surfaces in their slab's thickness and in how fully they're ended."], "members": [{"member": "bare wurtzite ZnO(10-10)", "note": "0.7 per nm²; F partly bonded to the surface's Zn at 2.43 Å; its class is unchecked against measurements", "r²SCAN+rVV10": -0.62, "rev-vdW-DF2": -0.42, "RPBE-D3": -0.38, "HSE06-D3": -0.47, "ωB97M-V": -0.6}, {"member": "fluorinated wurtzite ZnO(10-10), with 11.9 F per nm²", "note": "0.7 per nm²; no bond to the surface; counted from a metastable form of the clean slab; its class is unchecked against measurements", "r²SCAN+rVV10": -0.43, "rev-vdW-DF2": -0.24, "RPBE-D3": -0.16, "HSE06-D3": -0.26, "ωB97M-V": -0.38}, {"member": "hydroxylated wurtzite ZnO(10-10), with 3.0 terminal OH, 3.0 bridging OH and 3.0 H₂O per nm²", "note": "0.7 per nm²; no bond to the surface; its class is unchecked against measurements", "r²SCAN+rVV10": -0.36, "rev-vdW-DF2": -0.25, "RPBE-D3": -0.24, "HSE06-D3": -0.25, "ωB97M-V": -0.32}], "agreement": {"margin": 0.05, "all methods": {"on_each_member's_sign": {"agree": 3, "disagree": 0}, "on_each_pair's_order": {"agree": 2, "disagree": 1}}, "rev-vdW-DF2 against r²SCAN+rVV10": {"on_each_member's_sign": {"agree": 3, "disagree": 0}, "on_each_pair's_order": {"agree": 2, "disagree": 0, "too_close_to_tell": 1}, "mean_difference": 0.167, "mean_absolute_difference_as_percent_of_the_mean_size": 35.5, "mean_absolute_difference_in_changes_between_members_as_percent_of_their_mean_size": 34.6}, "RPBE-D3 against r²SCAN+rVV10": {"on_each_member's_sign": {"agree": 3, "disagree": 0}, "on_each_pair's_order": {"agree": 2, "disagree": 1}, "mean_difference": 0.21, "mean_absolute_difference_as_percent_of_the_mean_size": 44.7, "mean_absolute_difference_in_changes_between_members_as_percent_of_their_mean_size": 57.7}, "HSE06-D3 against r²SCAN+rVV10": {"on_each_member's_sign": {"agree": 3, "disagree": 0}, "on_each_pair's_order": {"agree": 2, "disagree": 0, "too_close_to_tell": 1}, "mean_difference": 0.143, "mean_absolute_difference_as_percent_of_the_mean_size": 30.5, "mean_absolute_difference_in_changes_between_members_as_percent_of_their_mean_size": 23.1}, "ωB97M-V against r²SCAN+rVV10": {"on_each_member's_sign": {"agree": 3, "disagree": 0}, "on_each_pair's_order": {"agree": 3, "disagree": 0}, "mean_difference": 0.0367, "mean_absolute_difference_as_percent_of_the_mean_size": 7.8, "mean_absolute_difference_in_changes_between_members_as_percent_of_their_mean_size": 11.5}}}]}